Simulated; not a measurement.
{"title": "A molecule parts over two of the surface's atoms (the etchant: HBr; the proton's relay: none; the surface: GaAs(100)-(2×2), ending in As dimers with one H each; the earlier steps: 1 × HBr on one As; the atoms to which its halves are drawn: Ga and AsH₂)", "sort": "a molecule parts over two of the surface's atoms", "series": [{"series": "A molecule parts over two of the surface's atoms (the etchant: HBr; the proton's relay: none; the earlier steps: 1 × HBr on one anion; the atoms to which its halves are drawn: a cation and AsH₂)", "what_changes": "the surface and its site", "here": "GaAs(100)-(2×2), ending in As dimers with one H each; Ga and AsH₂"}, {"series": "A molecule parts over two of the surface's atoms (the etchant: HX; the proton's relay: none; the surface: GaAs(100)-(2×2), ending in As dimers with one H each; the earlier steps: 1 × HX on one As; the atoms to which its halves are drawn: Ga and AsH₂)", "what_changes": "the halogen X", "here": "Br"}], "method": "The structures were to be converged with r²SCAN+rVV10 on a slab, in the DFT code, after any search for them with a learned potential.", "no_result": "The step wasn't searched, since the relaxed surface has no open Ga and AsH₂ side by side at the reacting atom. That is a limit of the search, and doesn't show that the step can't happen.", "run_times": ["search for the lowest product with the learned potential PET-MAD and D3(BJ) (82 atoms): 165 s on 16 vCPUs (Intel Xeon).", "r²SCAN+rVV10 relaxation, with the learned potential PET-MAD choosing the steps, 2 runs (80 to 82 atoms): 58 to 181 s each on 16 vCPUs (AMD EPYC, Intel Xeon).", "r²SCAN+rVV10 single point, with a search for lower electronic states, 2 runs (80 to 82 atoms): 145 to 214 s each on 16 vCPUs (AMD EPYC, Intel Xeon 6975P-C).", "r²SCAN+rVV10 relaxation of a molecule in the DFT code, with the learned potential PET-MAD choosing the steps (2 atoms): 11 s on 8 vCPUs (AMD EPYC).", "r²SCAN+rVV10 single point of a molecule in the DFT code, with a search for lower electronic states (2 atoms): 13 s on 8 vCPUs (AMD EPYC).", "relaxations with the learned potential PET-MAD and D3(BJ) (82 atoms): 108 s on 8 vCPUs (AMD EPYC)."]}